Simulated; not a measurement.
{"formula": "PdGe2", "space_group": "Fm-3m", "property": "plasma frequency and Fermi velocity", "method": {"name": "r²SCAN", "program": "The DFT code and BoltzTraP2 26.3.1", "known_error": "In our tests on 28 metals, its plasma frequencies missed the measured ones by 13% in the median and were mostly too high, most of all in the magnets Fe and FeSn, at 1.7 and 2.6 times the measured."}, "notes": ["BoltzTraP2 interpolated the bands from 145 irreducible k-points. The sums over the Fermi surface are at 300 K, without spin–orbit coupling. The plasma frequency is Drude's, unscreened. All electrons are taken to have one mean free path λ, which isn't calculated. Correlations that make electrons heavier are left out."], "caution": "The crystal's structure or ground state is in some doubt; see the notes after the results.", "values": {"plasma_frequency_eV": 6.9, "rms_fermi_velocity_1e5_m_per_s": 9.92, "resistivity_times_mean_free_path_1e-16_ohm_m2": 10.5}, "structure": {"cell": {"a": 6.012}, "sites": [["Pd", "4a", 0, 0, 0], ["Ge", "8c", 0.25, 0.25, 0.25]], "relaxed_in": "r²SCAN", "starting_structure": "a guess, made by putting other elements into a known structure and scaling its cell"}, "ground_state": {"method": "r²SCAN", "program": "dft", "energy_above_hull_meV_per_atom": 150, "magnetic_order": "none"}, "notes_on_the_results": {"notes": ["The remaining notes are on the crystal's structure and ground state.", "Another structure of this formula, one built by analogy with a form of PtGe₂, in space group Pnnm, lies 45 meV per atom below the crystal."]}, "run_times": {"this_property": ["r²SCAN single point with band energies, 3 runs (3 atoms, 9×9×9 k-mesh): from 4 s (bands at 56 k-points) to 8 s (bands at 320 k-points) on 4 vCPUs, summing to 18 s.", "BoltzTraP2, band interpolation and Boltzmann transport, 2 runs (3 atoms, 3 bands): 6 s (56 irreducible k-points) and 6 s (145 irreducible k-points) on 4 vCPUs (AMD EPYC).", "Together these used 2.0 vCPU-minutes."]}}